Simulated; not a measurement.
{"formula": "TlZnBe3F9", "space_group": "P-6c2", "property": "Bader charges", "method": {"name": "r²SCAN, with Bader's analysis of the density", "program": "our DFT code", "known_error": "In our tests on over 100 crystals, our DFT code's and VASP's mean charges of an element differed by 0.01 e in the median, and by about 0.3 e at most, in perchlorates, where our DFT code's match a calculation with all the electrons."}, "notes": ["Sites are numbered by element in the order of the structure's list, and are given only where an element's atoms differ by 0.05 e or more.", "A Bader charge is not an oxidation state: in a salt it's usually smaller, and in an alloy it also counts how the atoms share the space.", "Our own script averages the atoms' charges, and gives any maximum of the density on a bond between two like atoms of a non-metal or metalloid to those atoms.", "The values leave out spin–orbit coupling.", "The remaining notes are on the crystal's structure and ground state.", "Without spin–orbit coupling, the gap in r²SCAN of a halide of Tl or Pb is typically about 10% too narrow.", "With spin–orbit coupling a gap in r²SCAN is usually too narrow, so it needn't be nearer the real one than the gap without."], "values": {"mean_charges_e": {"Tl": 0.93, "Zn": 1.56, "Be": 1.79, "F": -0.87}, "charges_of_unlike_sites_e": {"F1": -0.9, "F2": -0.85}, "mean_basin_volumes_Å3": {"Tl": 31.1, "Zn": 8.4, "Be": 1.3, "F": 15.2}}, "structure": {"cell": {"a": 6.674, "c": 9.661}, "sites": [["Tl", "2a", 0, 0, 0], ["Zn", "2c", "1/3", "2/3", 0], ["Be", "6k", 0.4549, 0.057, 0.25], ["F", "6k", 0.4259, 0.2782, 0.25], ["F", "12l", 0.0818, 0.4203, 0.119]], "relaxed_in": "r²SCAN", "starting_structure": "a guess, made by putting other elements into another crystal's structure, and relaxing or resizing it with learned potentials"}, "ground_state": {"method": "r²SCAN", "program": "our DFT code", "energy_above_hull_meV_per_atom": 0, "magnetic_order": "none"}, "notes_on_the_results": {"notes": ["The basins leave out 3% of the cell, where the density is under 0.001 electrons per bohr³."]}, "run_times": {"this_property": ["Our DFT code, r²SCAN single point with Bader charges (28 atoms, 144 k-points): 34 s on 4 vCPUs (Intel Xeon)."]}}